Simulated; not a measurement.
{"formula": "LaCmV2O8", "space_group": "I-4m2", "property": "effective masses", "method": {"name": "r²SCAN without spin–orbit coupling or phonons, as the bare bands' conductivity masses, averaged over each edge's carriers at 300 K", "program": "The DFT code and BoltzTraP2 26.3.1"}, "notes": ["A carrier's mass is the harmonic mean over directions.", "The distance to the next band is the least at one k-point, among the states within 0.1 eV of the edge.", "A density-of-states mass is that of one band with both spins which would hold as many carriers.", "The moments are held in their order, which a real crystal may have lost at 300 K. Another order, even of nearly the same energy, can halve or double a heavy mass.", "In reality an actinide's 5f bands are much changed by spin–orbit coupling and by correlation, which are left out, so the figures for any edge that is made of them are only a rough guide.", "The remaining notes are on the crystal's structure and ground state.", "Nearly all the compounds of Cm from which the hull is built are copies of like elements' compounds, so a missing competing phase is likelier than usual.", "The gap in r²SCAN is typically 20 to 30% too narrow, by our tests.", "With spin–orbit coupling a gap in r²SCAN is usually too narrow, so it needn't be nearer the real one than the gap without.", "r²SCAN can choose the wrong magnetic order, or give one to a crystal that really has none."], "caution": "Some of these results are doubtful; see the notes after them.", "values": {"electron_mass_mₑ": 1.2, "electron_masses_by_direction_mₑ": {"in the ab plane": 1.3, "along c": 1.0}, "electron_density_of_states_mass_mₑ": 0.73, "effective_density_of_conduction_states_at_300_K_per_cm3": 1.6e+19, "conduction_bottom_at": "Γ", "distance_to_the_next_conduction_band_of_its_spin_eV": 0.58, "distance_to_the_conduction_bottom_of_the_other_spin_eV": 0.1, "hole_mass_mₑ": 7.4, "hole_masses_by_direction_mₑ": {"in the ab plane": 11, "along c": 4.4}, "hole_density_of_states_mass_mₑ": 6.1, "effective_density_of_valence_states_at_300_K_per_cm3": 3.8e+20, "valence_top_at": "Γ", "distance_to_the_next_valence_band_of_its_spin_eV": 0.0, "distance_to_the_valence_top_of_the_other_spin_eV": 0.67}, "structure": {"cell": {"a": 7.382, "c": 6.481}, "sites": [["La", "2a", 0, 0, 0], ["Cm", "2c", 0, 0.5, 0.25], ["V", "2b", 0, 0, 0.5], ["V", "2d", 0, 0.5, 0.75], ["O", "8i", 0.1811, 0, 0.6652], ["O", "8i", 0.323, 0, 0.08]], "relaxed_in": "r²SCAN", "starting_structure": "a guess, made by putting other elements into another crystal's structure, with its cell estimated from like compounds, by learned potentials and a fit to DFT's volumes"}, "ground_state": {"method": "r²SCAN", "program": "dft", "energy_above_hull_meV_per_atom": 5, "magnetic_order": "ferromagnetic", "kind_of_order_is_decided_in_this_method": false}, "notes_on_the_results": {"notes": ["Two bands of one spin meet at the valence top, to within 5 meV.", "The remaining notes are on the crystal's structure and ground state.", "The magnetic order is undecided, since the lowest states are too close to rank with confidence.", "The gap depends on the order: in r²SCAN and on the same k-points, another state, with opposed spins and no net moment, has a gap that is 0.15 eV wider."], "on_the_method": {"known_error": "We have no test on magnets or on bands as narrow as its holes', whose masses depend strongly on the functional, and whose real carriers often hop as small polarons."}}, "run_times": {"this_property": ["r²SCAN single point with band energies, 5 runs (12 atoms, 256 k-points, spin-polarised): from 32 s (bands at 32 k-points) to 2.2 min (bands at 320 k-points) on 16 vCPUs (Intel Xeon), summing to 5.7 min.", "BoltzTraP2, band interpolation and Boltzmann transport (12 atoms, 9 bands, 137 irreducible k-points): 8 s on 4 vCPUs (AMD EPYC).", "Together these used 92 vCPU-minutes."]}}